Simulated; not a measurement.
{"material": "Pm-3m YPd₃(100) on P4₂/mnm MgF₂(100)", "family": "metals on semiconductors and insulators", "design": {"substrate": "MgF2", "film": "YPd3", "fit": 1}, "method": "One abrupt interface between two stoichiometric slabs in vacuum, at 0 K, with the film strained to the substrate. Indices are on the axes of each space group's standard setting. Each crystal was relaxed beforehand in r²SCAN+rVV10 in VASP. The learned potential PET-MAD ranked its faces and endings, and with D3 chose the arrangement, and but for magnetic metals and some other magnets set the film's thinning and inner displacements and each slab's far face, which DFT holds as they are. r²SCAN+rVV10 in our DFT code (PAW, 480 eV, dipole correction) relaxed up to 6 Å on each side of the interface, and the same atoms of each slab alone, for up to three pairs of endings. The values are those of the pair with the highest work of separation less the cost of its two cuts, which is the potential's less what the bare slabs gain in DFT. Band edges are those of the unstrained bulk crystals in HSE06, plus any spin–orbit shift from r²SCAN in VASP, lined up by the atoms' potentials in each slab's middle, and followed to the interface along any field there.", "check_against_measurements": {"summary": "The barriers were compared with published measurements on 249 pairs, whatever face was measured and with a pair's two barriers related by its measured gap, and were 0.45 eV off for electrons and 0.53 for holes (root mean square), with the largest misses on wide gaps. Their differences between two substrates under one metal beat predicting none, though for electrons only narrowly without the gaps of over 5 eV, but those between two metals on one substrate didn't: they were 0.44 eV off against 0.38, though 70% of those measured at 0.2 eV or more had the right sign. The works were compared with those of 62 pairs, mostly from liquid drops on ceramics or glass and then raised by 28% (the median by which the solid metals' calculated surface energies exceed their liquids' measured surface tensions), and were 0.76 J/m² too high on average, most of all on nitrides, SiC and diamond, and their differences were worse than predicting none (1.04 against 0.54 J/m²). The dipole is unchecked. Where two metals' barriers were calculated to differ by 0.65 eV or more, the measured difference was typically a third of that, so a ranking of metals is the calculation's, and may not hold in real contacts. The 25 electron barriers that were calculated at 0.6 eV or less, with 1.5 eV or more for holes, were 0.5 eV too low on average. About a fifth of the library was added after this comparison: most of its magnets, ordered alloys and semimetals, every crystal of over 24 atoms, and those with Pr, Nd or a noble gas. Eleven electron barriers with those metals, seven of them Cr's, were then 0.77 eV off, or 0.43 without Cr on BN, which was 2.2 eV too low. Three more were stopped unfinished.", "properties": {"electron barrier": {"bar": "missed, with an error in a change of substrate of 0.63 eV, against a bar of 0.40 and 1.31 for predicting no change", "least_change_taken_as_resolved": "0.65 eV"}, "hole barrier": {"bar": "missed, with an error in a change of substrate of 0.80 eV, against a bar of 0.40 and 1.71 for predicting no change", "least_change_taken_as_resolved": "0.8 eV"}}, "failed": {"a barrier's change between two metals on one substrate": "an error of 0.44 eV, against a bar of 0.40 and 0.38 for predicting no change", "work of separation": "an error in a change of 1.04 J/m², against a bar of 0.45 and 0.54 for predicting no change"}}, "known_limit": "Against measurements of liquid metals on crystals with a gap, this method's works of separation did worse than predicting no change. They are those of ideal, clean faces, and can be many times the measured ones, above all on diamond, SiC and nitrides.", "warnings": ["Nothing tests how far the two crystals would react in time, or whether this interface could be grown. Other faces, endings or oxygen contents can give very different values."], "substrate": {"formula": "MgF2", "space_group": "P4_2/mnm", "lattice_lengths_A": [4.586, 4.586, 3.027], "face": "(100)", "cells_in_the_ending": 1, "outer_planes_before_relaxing": "F, Mg at 0.9 Å, F at 1.8 Å, F at 2.3 Å", "on_the_relaxed_bare_face": "each element's outermost atom lies at a depth of 0.0 Å for F and 1.0 Å for Mg", "hse06_gap_eV": 9.63, "r2scan_rvv10_gap_without_spin_orbit_coupling_eV": 8.14, "spin_orbit_coupling_included": false, "bare_ionisation_energy_eV": 11.62, "bare_electron_affinity_eV": 1.98}, "film": {"formula": "YPd3", "space_group": "Pm-3m", "lattice_lengths_A": [4.083, 4.083, 4.083], "face": "(100)", "cells_in_the_ending": 1, "outer_planes_before_relaxing": "YPd, Pd₂ at 2.0 Å", "on_the_relaxed_bare_face": "each element's outermost atom lies at a depth of 0.0 Å for Y and 0.2 Å for Pd", "note": "The lattice lengths are the unstrained crystal's, and the bare levels the strained film's.", "bare_work_function_eV": 3.66}, "fit": "5 cells of YPd₃(100) on 6 of MgF₂(100), with [02-1] along [001], in 83.3 Å² and 204 atoms; the film is strained by +0.5% and −0.5% in the plane and +0.1% along its normal", "values": {"electron_barrier_eV": 1.89, "hole_barrier_eV": 7.74, "work_of_separation_J_per_m2": 0.66, "shortest_distance_across_A": 2.26, "interface_dipole_eV": -0.22}, "standard_errors": {}, "definitions": {"electron_barrier_eV": "The substrate's conduction edge less the Fermi level.", "hole_barrier_eV": "The Fermi level less the substrate's valence edge.", "work_of_separation_J_per_m2": "The energy to part the interface into two relaxed slabs, with the film still strained.", "shortest_distance_across_A": "The shortest distance between an atom of the substrate and one of the film.", "interface_dipole_eV": "How far joining raises the film's levels against the substrate's, from where a common vacuum level puts them."}, "search": ["the learned potential PET-MAD, with D3's dispersion, relaxed 32 placings of 2 pairs of endings, and has a work of separation of 0.88 J/m² for this one", "MgF₂ ends, before relaxing and in one cell of its face, in F, Mg at 0.9 Å, F at 1.8 Å, F at 2.3 Å", "YPd₃ ends, before relaxing and in one cell of its face, in YPd, Pd₂ at 2.0 Å"], "other_endings": ["in the same DFT with YPd₃ ending in Pd₂, YPd at 2.0 Å, which ranks 0.22 J/m² behind: electron barrier 2.92 eV, hole barrier 6.71 eV, dipole −0.14 eV and work of separation 0.43 J/m², with a bare work function of 4.77 eV for YPd₃ and Pd–F nearest across (its joined cell's furthest atom, of F, moved 0.23 Å)"], "bonding": "shortest distance across 2.26 Å (Y–F, the film's atom first); contacts within 1.17 times their covalent radii and 0.7 Å of both atoms' shortest: Y–F 7.2 per nm² at 2.26–2.54 Å, Pd–Mg 2.4 per nm² at 2.91–3.08 Å", "structure": {"cell_A": [[9.08, 0.0, 0.0], [0.0, 9.173, 0.0], [0.0, 0.0, 44.8]], "symbols": "F Mg F F Mg F F Mg F F Mg F F Mg F F Mg F F Mg F F Mg F F Mg F F Mg F F Mg F F Mg F F Mg F F Mg F F Mg F F Mg F F Mg F F Mg F F Mg F F Mg F F Mg F F Mg F F Mg F F Mg F F Mg F F Mg F F Mg F F Mg F F Mg F F Mg F F Mg F F Mg F F Mg F F Mg F F Mg F F Mg F F Mg F F Mg F F Mg F F Mg F F Mg F F Mg F F Mg F F Mg F F Mg F F Mg F F Mg F F Mg F Pd Pd Y Pd Pd Pd Y Pd Pd Pd Y Pd Pd Pd Y Pd Pd Pd Y Pd Pd Pd Y Pd Pd Pd Y Pd Pd Pd Y Pd Pd Pd Y Pd Pd Pd Y Pd Pd Pd Y Pd Pd Pd Y Pd Pd Pd Y Pd Pd Pd Y Pd Pd Pd Y Pd", "substrate_atoms": 144, "positions_from_the_learned_potential_A": [[9.08, 1.64, 7.21], [1.51, 2.24, 8.19], [9.08, 3.31, 9.04], [1.51, 0.95, 9.65], [9.08, 0.0, 10.53], [1.51, 3.66, 11.42], [0.0, 1.37, 11.94], [1.51, 2.29, 12.84], [0.0, 3.2, 13.74], [1.51, 0.9, 14.23], [0.0, 0.0, 15.13], [1.51, 3.68, 16.04], [0.0, 1.39, 16.52], [1.51, 2.29, 17.43], [0.0, 3.2, 18.33], [1.51, 0.9, 18.81], [0.0, 0.0, 19.72], [1.5, 3.68, 20.67], [0.05, 1.38, 21.15], [1.52, 2.31, 22.07], [9.05, 3.17, 23.06], [1.56, 0.96, 23.62], [0.05, 9.11, 24.22], [1.78, 3.51, 25.17], [9.08, 6.22, 7.21], [1.51, 6.82, 8.19], [9.08, 7.89, 9.04], [1.51, 5.54, 9.65], [9.08, 4.59, 10.53], [1.51, 8.25, 11.42], [0.0, 5.96, 11.94], [1.51, 6.88, 12.84], [0.0, 7.78, 13.74], [1.51, 5.49, 14.23], [0.0, 4.59, 15.13], [1.51, 8.27, 16.04], [0.0, 5.97, 16.52], [1.51, 6.88, 17.43], [0.0, 7.78, 18.33], [1.51, 5.49, 18.81], [0.0, 4.59, 19.72], [1.52, 8.26, 20.67], [0.01, 5.92, 21.17], [1.51, 6.88, 22.07], [9.02, 7.78, 22.88], [1.43, 5.55, 23.62], [0.01, 4.44, 24.61], [1.3, 7.9, 25.11], [3.03, 1.64, 7.21], [4.54, 2.24, 8.19], [3.03, 3.31, 9.04], [4.54, 0.95, 9.65], [3.03, 0.0, 10.53], [4.54, 3.66, 11.42], [3.03, 1.37, 11.94], [4.54, 2.29, 12.84], [3.03, 3.2, 13.74], [4.54, 0.9, 14.23], [3.03, 0.0, 15.13], [4.54, 3.68, 16.04], [3.03, 1.39, 16.52], [4.54, 2.29, 17.43], [3.03, 3.2, 18.33], [4.54, 0.9, 18.81], [3.03, 0.0, 19.72], [4.55, 3.66, 20.63], [3.0, 1.34, 21.18], [4.52, 2.26, 21.99], [3.06, 3.29, 22.84], [4.5, 1.04, 23.58], [2.98, 9.11, 24.67], [4.48, 3.73, 25.19], [3.03, 6.22, 7.21], [4.54, 6.82, 8.19], [3.03, 7.89, 9.04], [4.54, 5.54, 9.65], [3.03, 4.59, 10.53], [4.54, 8.25, 11.42], [3.03, 5.96, 11.94], [4.54, 6.88, 12.84], [3.03, 7.78, 13.74], [4.54, 5.49, 14.23], [3.03, 4.59, 15.13], [4.54, 8.27, 16.04], [3.03, 5.97, 16.52], [4.54, 6.88, 17.43], [3.03, 7.78, 18.33], [4.54, 5.49, 18.81], [3.03, 4.59, 19.72], [4.54, 8.28, 20.66], [3.03, 5.94, 21.23], [4.53, 6.96, 22.05], [3.02, 7.83, 23.05], [4.54, 5.65, 23.53], [3.03, 4.63, 24.23], [4.79, 8.35, 25.23], [6.05, 1.64, 7.21], [7.57, 2.24, 8.19], [6.05, 3.31, 9.04], [7.57, 0.95, 9.65], [6.05, 0.0, 10.53], [7.57, 3.66, 11.42], [6.05, 1.37, 11.94], [7.57, 2.29, 12.84], [6.05, 3.2, 13.74], [7.57, 0.9, 14.23], [6.05, 0.0, 15.13], [7.57, 3.68, 16.04], [6.05, 1.39, 16.52], [7.57, 2.29, 17.43], [6.05, 3.2, 18.33], [7.57, 0.9, 18.81], [6.05, 0.0, 19.72], [7.57, 3.7, 20.65], [6.05, 1.35, 21.15], [7.6, 2.3, 21.95], [6.06, 3.15, 22.89], [7.63, 0.91, 23.29], [6.11, 0.14, 24.21], [7.28, 3.93, 25.4], [6.05, 6.22, 7.21], [7.57, 6.82, 8.19], [6.05, 7.89, 9.04], [7.57, 5.54, 9.65], [6.05, 4.59, 10.53], [7.57, 8.25, 11.42], [6.05, 5.96, 11.94], [7.57, 6.88, 12.84], [6.05, 7.78, 13.74], [7.57, 5.49, 14.23], [6.05, 4.59, 15.13], [7.57, 8.27, 16.04], [6.05, 5.97, 16.52], [7.57, 6.88, 17.43], [6.05, 7.78, 18.33], [7.57, 5.49, 18.81], [6.05, 4.59, 19.72], [7.56, 8.25, 20.65], [6.02, 5.93, 21.2], [7.56, 6.83, 22.0], [6.11, 7.82, 22.96], [7.58, 5.53, 23.54], [5.98, 4.54, 24.15], [7.69, 0.1, 25.52], [2.17, 4.96, 37.59], [8.52, 5.88, 37.59], [1.26, 6.79, 35.64], [0.35, 4.04, 35.61], [2.16, 4.96, 33.58], [8.52, 5.87, 33.58], [1.26, 6.79, 31.57], [0.35, 4.04, 31.56], [2.18, 4.97, 29.49], [8.55, 5.88, 29.55], [1.29, 6.93, 27.26], [0.38, 4.16, 27.64], [3.98, 1.29, 37.59], [1.26, 2.21, 37.59], [3.07, 3.12, 35.64], [2.16, 0.37, 35.61], [3.98, 1.29, 33.58], [1.26, 2.21, 33.58], [3.07, 3.13, 31.57], [2.16, 0.38, 31.56], [3.93, 1.29, 29.53], [1.28, 2.25, 29.45], [3.07, 3.11, 27.15], [2.22, 0.47, 27.52], [7.61, 3.12, 37.59], [4.89, 4.04, 37.59], [6.71, 4.96, 35.64], [5.8, 2.21, 35.61], [7.61, 3.12, 33.58], [4.89, 4.04, 33.58], [6.7, 4.95, 31.57], [5.8, 2.2, 31.56], [7.63, 3.12, 29.5], [4.85, 4.02, 29.48], [6.73, 4.88, 27.49], [5.75, 2.12, 27.73], [0.35, 8.63, 37.59], [6.7, 0.37, 37.59], [8.52, 1.29, 35.64], [7.61, 7.71, 35.61], [0.35, 8.63, 33.58], [6.7, 0.37, 33.58], [8.54, 1.29, 31.56], [7.62, 7.71, 31.57], [0.39, 8.66, 29.46], [6.72, 0.34, 29.54], [8.48, 1.28, 27.48], [7.6, 7.6, 27.75], [5.8, 6.79, 37.59], [3.07, 7.71, 37.59], [4.89, 8.63, 35.64], [3.98, 5.88, 35.61], [5.8, 6.79, 33.58], [3.07, 7.71, 33.58], [4.88, 8.63, 31.58], [3.97, 5.87, 31.57], [5.75, 6.75, 29.55], [3.04, 7.71, 29.48], [4.87, 8.55, 27.49], [3.94, 5.84, 27.61]], "relaxed_positions_A": [[9.08, 1.64, 7.21], [1.51, 2.24, 8.19], [9.08, 3.31, 9.04], [1.51, 0.95, 9.65], [9.08, 0.0, 10.53], [1.51, 3.66, 11.42], [0.0, 1.37, 11.94], [1.51, 2.29, 12.84], [0.0, 3.2, 13.74], [1.51, 0.9, 14.23], [0.0, 0.0, 15.13], [1.51, 3.68, 16.04], [0.0, 1.39, 16.52], [1.51, 2.29, 17.43], [0.0, 3.2, 18.33], [1.51, 0.9, 18.81], [0.0, 0.0, 19.72], [1.5, 3.67, 20.64], [0.04, 1.4, 21.11], [1.52, 2.3, 22.09], [9.05, 3.18, 23.04], [1.56, 0.91, 23.54], [0.08, 9.09, 24.28], [1.73, 3.55, 25.16], [9.08, 6.22, 7.21], [1.51, 6.82, 8.19], [9.08, 7.89, 9.04], [1.51, 5.54, 9.65], [9.08, 4.59, 10.53], [1.51, 8.25, 11.42], [0.0, 5.96, 11.94], [1.51, 6.88, 12.84], [0.0, 7.78, 13.74], [1.51, 5.49, 14.23], [0.0, 4.59, 15.13], [1.51, 8.27, 16.04], [0.0, 5.97, 16.52], [1.51, 6.88, 17.43], [0.0, 7.78, 18.33], [1.51, 5.49, 18.81], [0.0, 4.59, 19.72], [1.52, 8.25, 20.64], [0.01, 5.95, 21.14], [1.51, 6.89, 22.09], [9.02, 7.81, 22.86], [1.42, 5.52, 23.54], [0.0, 4.45, 24.6], [1.32, 7.79, 25.07], [3.03, 1.64, 7.21], [4.54, 2.24, 8.19], [3.03, 3.31, 9.04], [4.54, 0.95, 9.65], [3.03, 0.0, 10.53], [4.54, 3.66, 11.42], [3.03, 1.37, 11.94], [4.54, 2.29, 12.84], [3.03, 3.2, 13.74], [4.54, 0.9, 14.23], [3.03, 0.0, 15.13], [4.54, 3.68, 16.04], [3.03, 1.39, 16.52], [4.54, 2.29, 17.43], [3.03, 3.2, 18.33], [4.54, 0.9, 18.81], [3.03, 0.0, 19.72], [4.55, 3.66, 20.6], [3.01, 1.36, 21.14], [4.52, 2.27, 22.01], [3.05, 3.3, 22.81], [4.52, 1.01, 23.53], [2.97, 9.09, 24.69], [4.45, 3.67, 25.13], [3.03, 6.22, 7.21], [4.54, 6.82, 8.19], [3.03, 7.89, 9.04], [4.54, 5.54, 9.65], [3.03, 4.59, 10.53], [4.54, 8.25, 11.42], [3.03, 5.96, 11.94], [4.54, 6.88, 12.84], [3.03, 7.78, 13.74], [4.54, 5.49, 14.23], [3.03, 4.59, 15.13], [4.54, 8.27, 16.04], [3.03, 5.97, 16.52], [4.54, 6.88, 17.43], [3.03, 7.78, 18.33], [4.54, 5.49, 18.81], [3.03, 4.59, 19.72], [4.54, 8.28, 20.63], [3.03, 5.97, 21.18], [4.53, 6.96, 22.06], [3.03, 7.83, 23.02], [4.53, 5.61, 23.47], [3.02, 4.64, 24.25], [4.8, 8.37, 25.24], [6.05, 1.64, 7.21], [7.57, 2.24, 8.19], [6.05, 3.31, 9.04], [7.57, 0.95, 9.65], [6.05, 0.0, 10.53], [7.57, 3.66, 11.42], [6.05, 1.37, 11.94], [7.57, 2.29, 12.84], [6.05, 3.2, 13.74], [7.57, 0.9, 14.23], [6.05, 0.0, 15.13], [7.57, 3.68, 16.04], [6.05, 1.39, 16.52], [7.57, 2.29, 17.43], [6.05, 3.2, 18.33], [7.57, 0.9, 18.81], [6.05, 0.0, 19.72], [7.57, 3.69, 20.62], [6.05, 1.37, 21.11], [7.6, 2.31, 21.97], [6.07, 3.18, 22.87], [7.64, 0.9, 23.28], [6.12, 0.14, 24.23], [7.3, 3.93, 25.41], [6.05, 6.22, 7.21], [7.57, 6.82, 8.19], [6.05, 7.89, 9.04], [7.57, 5.54, 9.65], [6.05, 4.59, 10.53], [7.57, 8.25, 11.42], [6.05, 5.96, 11.94], [7.57, 6.88, 12.84], [6.05, 7.78, 13.74], [7.57, 5.49, 14.23], [6.05, 4.59, 15.13], [7.57, 8.27, 16.04], [6.05, 5.97, 16.52], [7.57, 6.88, 17.43], [6.05, 7.78, 18.33], [7.57, 5.49, 18.81], [6.05, 4.59, 19.72], [7.56, 8.24, 20.61], [6.02, 5.96, 21.16], [7.56, 6.83, 22.02], [6.11, 7.83, 22.94], [7.56, 5.51, 23.5], [5.96, 4.54, 24.2], [7.68, 0.11, 25.51], [2.16, 4.92, 37.56], [8.52, 5.84, 37.56], [1.26, 6.76, 35.61], [0.35, 4.01, 35.58], [2.16, 4.92, 33.55], [8.52, 5.84, 33.55], [1.26, 6.76, 31.55], [0.35, 4.01, 31.52], [2.19, 4.94, 29.46], [8.55, 5.85, 29.51], [1.32, 6.92, 27.29], [0.38, 4.11, 27.63], [3.98, 1.25, 37.56], [1.25, 2.17, 37.56], [3.07, 3.09, 35.61], [2.16, 0.34, 35.58], [3.98, 1.25, 33.55], [1.25, 2.17, 33.55], [3.06, 3.09, 31.54], [2.16, 0.34, 31.52], [3.92, 1.25, 29.5], [1.27, 2.2, 29.44], [3.06, 3.08, 27.17], [2.19, 0.45, 27.45], [7.61, 3.09, 37.56], [4.89, 4.0, 37.56], [6.7, 4.92, 35.61], [5.79, 2.17, 35.58], [7.61, 3.09, 33.55], [4.89, 4.0, 33.55], [6.7, 4.91, 31.55], [5.8, 2.17, 31.52], [7.63, 3.07, 29.5], [4.85, 3.98, 29.47], [6.74, 4.84, 27.53], [5.76, 2.09, 27.71], [0.35, 8.59, 37.56], [6.7, 0.34, 37.56], [8.52, 1.25, 35.61], [7.61, 7.67, 35.58], [0.35, 8.59, 33.55], [6.7, 0.33, 33.55], [8.53, 1.25, 31.54], [7.62, 7.67, 31.53], [0.38, 8.61, 29.44], [6.72, 0.29, 29.5], [8.49, 1.22, 27.49], [7.6, 7.55, 27.66], [5.8, 6.76, 37.56], [3.07, 7.67, 37.56], [4.89, 8.59, 35.61], [3.98, 5.84, 35.58], [5.79, 6.76, 33.55], [3.07, 7.67, 33.55], [4.88, 8.6, 31.55], [3.98, 5.84, 31.53], [5.77, 6.72, 29.52], [3.04, 7.68, 29.48], [4.84, 8.52, 27.5], [3.96, 5.81, 27.58]], "largest_force_eV_per_A": 0.043}, "run_times": ["structure search with the learned potential PET-MAD and D3 (204 atoms): 500 s on 16 vCPUs (AMD EPYC).", "r²SCAN+rVV10 potentials and edges of a bulk crystal in our DFT code (6 atoms): 3 s on 16 vCPUs (AMD EPYC).", "HSE06 band edges of a bulk crystal in our DFT code (6 atoms): 5 s on 16 vCPUs (Intel Xeon).", "r²SCAN+rVV10 relaxation of a slab in our DFT code, 5 runs (60 to 204 atoms): 38 to 1,077 s each on 16 vCPUs (AMD EPYC).", "r²SCAN+rVV10 single point of a slab in our DFT code, 5 runs (60 to 204 atoms): 28 to 524 s each on 16 vCPUs (AMD EPYC, Intel Xeon)."]}